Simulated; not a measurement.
{"series": "Paramagnetic pairs with Ti on a site of Al in wurtzite AlN, at the charge -2", "what_changes": "its partner (a small v is a vacancy)", "about": "These values are gathered from the members' own records, and the series may have further members that aren't given here. A pair of members is compared in the methods that have both. The methods disagree on it if two put it in opposite orders, each by more than any stated margin, and it's otherwise too close to tell if one is within that margin. Signs are counted likewise. A percentage is null where the mean size is within the margin. Agreement between methods doesn't show that they're right.", "quantities": [{"quantity": "the principal hyperfine coupling of ²⁷Al, for the shell and along the axis where it's largest in HSE06, in MHz", "methods_and_checks": ["These are calculated by DFT in VASP, in HSE06, a dielectric-dependent PBE0, r²SCAN and PBEsol, all at HSE06's static structure, with no spin–orbit coupling. Even in the hybrids, a small isotropic part can be off by tens of per cent or more for that reason, as each record's tests on radicals show. Each cell has one k-point. For the same spin density a coupling goes as 1/S. Against measured couplings, HSE06's median error in size was 7% for nuclei other than transition-metal guests' own, which passed our check, and 39% for those, which missed it: d³ and d⁵ ions were too small, and the d⁷ and d⁸ ions of Co, Ni and Cu too large."], "members": [{"member": "H_i, S = 1", "note": "the PAW file's error in its metal's a is large. In PBEsol this coupling differs between the one k-point and a mesh by 19% of the larger.", "HSE06": 14.9, "DD-PBE0": 15.2, "r²SCAN": 16.9, "PBEsol": 21.9}, {"member": "Li_Al, S = 1/2", "note": "the PAW file's error in its metal's a is large", "HSE06": 14.0, "DD-PBE0": 14.2, "r²SCAN": 15.0, "PBEsol": 17.1}], "agreement": {"margin": 1.0, "all methods": {"on_each_member's_sign": {"agree": 2, "disagree": 0}, "on_each_pair's_order": {"agree": 0, "disagree": 0, "too_close_to_tell": 1}}, "DD-PBE0 against HSE06": {"on_each_member's_sign": {"agree": 2, "disagree": 0}, "on_each_pair's_order": {"agree": 0, "disagree": 0, "too_close_to_tell": 1}, "mean_difference": 0.25, "mean_absolute_difference_as_percent_of_the_mean_size": 1.7, "mean_absolute_difference_in_changes_between_members_as_percent_of_their_mean_size": null}, "r²SCAN against HSE06": {"on_each_member's_sign": {"agree": 2, "disagree": 0}, "on_each_pair's_order": {"agree": 0, "disagree": 0, "too_close_to_tell": 1}, "mean_difference": 1.5, "mean_absolute_difference_as_percent_of_the_mean_size": 10.4, "mean_absolute_difference_in_changes_between_members_as_percent_of_their_mean_size": null}, "PBEsol against HSE06": {"on_each_member's_sign": {"agree": 2, "disagree": 0}, "on_each_pair's_order": {"agree": 0, "disagree": 0, "too_close_to_tell": 1}, "mean_difference": 5.05, "mean_absolute_difference_as_percent_of_the_mean_size": 34.9, "mean_absolute_difference_in_changes_between_members_as_percent_of_their_mean_size": null}}}, {"quantity": "the principal hyperfine coupling of ¹⁴N, for the shell and along the axis where it's largest in HSE06, in MHz", "methods_and_checks": ["These are calculated by DFT in VASP, in HSE06, a dielectric-dependent PBE0, r²SCAN and PBEsol, all at HSE06's static structure, with no spin–orbit coupling. Even in the hybrids, a small isotropic part can be off by tens of per cent or more for that reason, as each record's tests on radicals show. Each cell has one k-point. For the same spin density a coupling goes as 1/S. Against measured couplings, HSE06's median error in size was 7% for nuclei other than transition-metal guests' own, which passed our check, and 39% for those, which missed it: d³ and d⁵ ions were too small, and the d⁷ and d⁸ ions of Co, Ni and Cu too large."], "members": [{"member": "H_i, S = 1", "note": "the PAW file's error in its metal's a is large", "HSE06": -3.17, "DD-PBE0": -3.14, "r²SCAN": -1.98, "PBEsol": -3.44}, {"member": "Li_Al, S = 1/2", "note": "the PAW file's error in its metal's a is large", "HSE06": -5.29, "DD-PBE0": -5.24, "r²SCAN": -5.98, "PBEsol": -4.55}], "agreement": {"margin": 1.0, "all methods": {"on_each_member's_sign": {"agree": 2, "disagree": 0}, "on_each_pair's_order": {"agree": 1, "disagree": 0}}, "DD-PBE0 against HSE06": {"on_each_member's_sign": {"agree": 2, "disagree": 0}, "on_each_pair's_order": {"agree": 1, "disagree": 0}, "mean_difference": 0.04, "mean_absolute_difference_as_percent_of_the_mean_size": 0.9, "mean_absolute_difference_in_changes_between_members_as_percent_of_their_mean_size": 0.9}, "r²SCAN against HSE06": {"on_each_member's_sign": {"agree": 2, "disagree": 0}, "on_each_pair's_order": {"agree": 1, "disagree": 0}, "mean_difference": 0.25, "mean_absolute_difference_as_percent_of_the_mean_size": 22.2, "mean_absolute_difference_in_changes_between_members_as_percent_of_their_mean_size": 88.7}, "PBEsol against HSE06": {"on_each_member's_sign": {"agree": 2, "disagree": 0}, "on_each_pair's_order": {"agree": 1, "disagree": 0}, "mean_difference": 0.235, "mean_absolute_difference_as_percent_of_the_mean_size": 11.9, "mean_absolute_difference_in_changes_between_members_as_percent_of_their_mean_size": 47.6}}}]}